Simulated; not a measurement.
{"formula": "CuAlGeS4", "space_group": "I-4", "property": "effective masses", "method": {"name": "r²SCAN without spin–orbit coupling or phonons, as the bare bands' conductivity masses, averaged over each edge's carriers at 300 K", "program": "The DFT code and BoltzTraP2 26.3.1", "known_error": "In our tests against HSE06 with spin–orbit coupling, r²SCAN's mean masses were 8% off for the electrons of 12 semiconductors and 13% off for the holes of nine, which were mostly too light."}, "notes": ["A carrier's mass is the harmonic mean over directions.", "The distance to the next band is the least at one k-point, among the states within 0.1 eV of the edge.", "Spin–orbit coupling splits a degenerate valence top, and can make the holes' density-of-states mass lighter.", "Coordinates of k are in the reciprocal axes of the conventional cell.", "The remaining notes are on the crystal's structure and ground state.", "r²SCAN puts Cu's and Ag's filled d levels too high, so such a compound's gap is typically 0.6 to 1.1 eV too narrow, and can close."], "values": {"electron_mass_mₑ": 0.55, "electron_masses_by_direction_mₑ": {"in the ab plane": 0.56, "along c": 0.54}, "electron_density_of_states_mass_mₑ": 0.97, "effective_density_of_conduction_states_at_300_K_per_cm3": 2.4e+19, "conduction_bottom_at": "zone-boundary point k = (0.5, 0.5, 0)", "distance_to_the_next_conduction_band_eV": 0.82, "hole_mass_mₑ": 2.0, "hole_masses_by_direction_mₑ": {"in the ab plane": 1.7, "along c": 2.9}, "hole_density_of_states_mass_mₑ": 9.2, "effective_density_of_valence_states_at_300_K_per_cm3": 7e+20, "valence_top_at": "Γ", "distance_to_the_next_valence_band_eV": 0.0}, "structure": {"cell": {"a": 5.255, "c": 10.185}, "sites": [["Cu", "2a", 0, 0, 0], ["Al", "2c", 0, 0.5, 0.25], ["Ge", "2b", 0, 0, 0.5], ["S", "8g", 0.2391, 0.2496, 0.6287]], "relaxed_in": "r²SCAN", "starting_structure": "a guess, made by putting other elements into another crystal's structure, and relaxing or resizing it with learned potentials"}, "ground_state": {"method": "r²SCAN", "program": "dft", "energy_above_hull_meV_per_atom": 3, "magnetic_order": "none"}, "notes_on_the_results": {"notes": ["Two bands meet at the valence top."]}, "run_times": {"this_property": ["r²SCAN single point with band energies, 2 runs (7 atoms, 75 k-points): 16 s (bands at 67 k-points) and 17 s (bands at 105 k-points) on 4 vCPUs (AMD EPYC).", "r²SCAN single point with band energies, 4 runs (7 atoms, 75 k-points): from 10 s to 17 s (both of those: bands at 320 k-points) on 16 vCPUs (AMD EPYC), summing to 53 s.", "BoltzTraP2, band interpolation and Boltzmann transport (7 atoms, 4 bands, 688 irreducible k-points): 44 s on 4 vCPUs (AMD EPYC).", "Together these used 19 vCPU-minutes."]}}